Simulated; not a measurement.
{"formula": "AuAl5Te8", "space_group": "P-42m", "property": "phonon spectrum", "method": {"name": "harmonic phonons by finite displacements in r²SCAN+rVV10", "program": "The DFT code for the forces and phonopy 4.13 for the interpolation, with our own scripts for the force constants and sums", "known_error": "In our tests of r²SCAN on insulators without moments, the highest optical frequency at Γ, without any longitudinal shift, was typically 1.3% from the measured one (91 crystals) and the entropy at 298 K 1.2% (62), with nine in ten within about 6 and 4%, but one soft polar mode was 30% too low."}, "notes": ["The force constants are from frozen waves at 6 distinct wavevectors, on a superlattice that is at least 11 Å across.", "The LO–TO splitting is from Born charges and ε∞ found by perturbation theory with r²SCAN.", "The optical frequencies at Γ are without the shift of the longitudinal modes.", "The sums over the modes are given whether or not the crystal survives to each temperature, and leave out anharmonicity and thermal expansion.", "An instability between the calculated wavevectors could be missed, as could a weak one to a uniform strain.", "The Debye temperature is that of a Debye spectrum with the same mean frequency, and can lie far from the usual one, which rests on the sound waves.", "The dispersion's lines are in the reciprocal axes of the conventional cell, and run from Γ up to the wave that doubles the primitive cell. A point with * is interpolated, which is least sure for the lowest branches, and can make a real mode imaginary. At ζ = 0 the longitudinal modes have their shift for that direction.", "The values leave out spin–orbit coupling.", "The remaining notes are on the crystal's structure and ground state.", "Without spin–orbit coupling, a narrow gap in r²SCAN+rVV10 of a compound of Sb, Te, Hg or Tl can be too wide as well as too narrow."], "structure": {"cell": {"a": 5.936, "c": 12.207}, "sites": [["Au", "1a", 0, 0, 0], ["Al", "1b", 0.5, 0.5, 0.5], ["Al", "4m", 0, 0.5, 0.2493], ["Te", "4n", 0.2324, 0.2324, 0.3861], ["Te", "4n", 0.2703, 0.2703, 0.8759]], "relaxed_in": "r²SCAN+rVV10", "starting_structure": "a guess, made by putting other elements into a structure that a learned potential had relaxed, and scaling its cell"}, "values": {"has_imaginary_modes": false, "highest_frequency_cm-1": 365, "optical_frequencies_at_gamma_cm-1": [29, 29, 35, 54, 54, 67, 67, 68, 70, 73, 73, 85, 85, 86, 94, 108, 112, 122, 122, 135, 135, 137, 145, 145, 240, 240, 265, 265, 283, 284, 286, 304, 304, 317, 317, 341, 341, 352, 363], "highest_longitudinal_frequency_at_gamma_cm-1": 365, "frequencies_at_zone_boundary_cm-1": {"Z": [20, 20, 29, 29, 31, 40, 48, 48, 55, 68, 68, 75, 75, 75, 80, 85, 85, 94, 111, 113, 122, 122, 136, 138, 139, 142, 143, 240, 240, 265, 265, 285, 285, 296, 304, 304, 321, 321, 337, 337, 364, 364], "M": [21, 21, 31, 38, 41, 41, 46, 55, 58, 59, 59, 60, 72, 72, 73, 87, 90, 107, 112, 112, 131, 131, 136, 138, 139, 145, 145, 247, 248, 255, 289, 300, 300, 301, 304, 305, 320, 320, 332, 340, 340, 344], "A": [22, 22, 32, 43, 44, 46, 46, 54, 56, 62, 62, 65, 65, 67, 74, 80, 88, 110, 110, 111, 136, 137, 138, 138, 138, 140, 140, 247, 248, 255, 290, 300, 300, 302, 304, 305, 320, 320, 330, 340, 340, 342], "X": [23, 35, 36, 46, 53, 56, 59, 61, 67, 72, 72, 79, 85, 85, 88, 88, 94, 96, 114, 115, 117, 119, 131, 131, 132, 136, 136, 250, 255, 259, 270, 275, 297, 297, 311, 312, 318, 318, 325, 328, 328, 344], "R": [25, 35, 36, 45, 54, 54, 61, 61, 73, 75, 75, 78, 79, 83, 86, 91, 93, 96, 112, 114, 119, 120, 129, 129, 133, 134, 139, 250, 256, 258, 270, 275, 296, 298, 310, 312, 319, 320, 324, 326, 332, 338]}, "dispersion_cm-1": {"(ζ, 0, 0)": {"ζ = 0": [0, 0, 0, 29, 29, 35, 54, 54, 67, 67, 68, 70, 73, 73, 85, 85, 86, 94, 108, 112, 122, 123, 135, 135, 137, 145, 145, 240, 249, 265, 266, 283, 284, 286, 304, 316, 317, 324, 341, 346, 352, 363], "ζ = 1/4*": [22, 25, 30, 38, 42, 46, 60, 61, 65, 68, 71, 72, 78, 80, 81, 83, 92, 94, 108, 113, 121, 124, 133, 134, 136, 138, 142, 244, 255, 261, 269, 278, 286, 288, 310, 318, 319, 326, 331, 339, 345, 347], "ζ = 1/2": [23, 35, 36, 46, 53, 56, 59, 61, 67, 72, 72, 79, 85, 85, 88, 88, 94, 96, 114, 115, 117, 119, 131, 131, 132, 136, 136, 250, 255, 259, 270, 275, 297, 297, 311, 312, 318, 318, 325, 328, 328, 344]}, "(ζ, ζ, 0)": {"ζ = 0": [0, 0, 0, 29, 29, 35, 54, 54, 67, 67, 68, 70, 73, 73, 85, 85, 86, 94, 108, 112, 122, 123, 135, 135, 137, 145, 145, 240, 249, 265, 266, 283, 284, 286, 304, 316, 317, 324, 341, 346, 352, 363], "ζ = 1/4*": [23, 28, 33, 38, 47, 51, 52, 60, 67, 67, 68, 69, 79, 79, 83, 83, 87, 99, 108, 116, 121, 128, 133, 134, 135, 138, 141, 244, 255, 258, 276, 284, 292, 292, 305, 318, 318, 328, 331, 332, 340, 342], "ζ = 1/2": [21, 21, 31, 38, 41, 41, 46, 55, 58, 59, 59, 60, 72, 72, 73, 87, 90, 107, 112, 112, 131, 131, 136, 138, 139, 145, 145, 247, 248, 255, 289, 300, 300, 301, 304, 305, 320, 320, 332, 340, 340, 344]}, "(0, 0, ζ)": {"ζ = 0": [0, 0, 0, 29, 29, 36, 54, 54, 67, 67, 68, 70, 73, 73, 85, 85, 86, 95, 108, 112, 122, 122, 135, 135, 137, 145, 145, 240, 240, 265, 265, 284, 286, 296, 304, 304, 317, 317, 341, 341, 363, 365], "ζ = 1/4*": [13, 13, 20, 29, 29, 37, 51, 51, 64, 68, 68, 70, 74, 74, 84, 85, 85, 94, 110, 113, 122, 122, 135, 137, 138, 144, 144, 240, 240, 265, 265, 284, 286, 296, 304, 304, 319, 319, 339, 339, 364, 365], "ζ = 1/2": [20, 20, 29, 29, 31, 40, 48, 48, 55, 68, 68, 75, 75, 75, 80, 85, 85, 94, 111, 113, 122, 122, 136, 138, 139, 142, 143, 240, 240, 265, 265, 285, 285, 296, 304, 304, 321, 321, 337, 337, 364, 364]}}, "density_of_states": {"bin_width_cm-1": 20, "percent_of_modes": [0, 8, 9, 16, 9, 6, 14, 2, 0, 0, 0, 0, 6, 3, 6, 8, 9, 3, 0]}, "mean_frequency_cm-1": 161, "mean_frequency_by_element_cm-1": {"Au": 53, "Al": 274, "Te": 105}, "debye_temperature_of_the_mean_frequency_K": 310, "widest_gap_cm-1": 95, "branch_groups": [{"branches": 27, "range_cm-1": [0, 145], "kinetic_energy_percent": {"Te": 82, "Au": 11}}, {"branches": 15, "range_cm-1": [240, 365], "kinetic_energy_percent": {"Al": 88, "Te": 12}}], "zero_point_energy_meV_per_atom": 30.0, "vibrational_free_energy_meV_per_atom": {"50 K": 29, "100 K": 22, "200 K": -2, "298 K": -38, "600 K": -188, "1000 K": -447}, "vibrational_entropy_J_per_K_mol_atoms": {"50 K": 7.4, "100 K": 16.6, "200 K": 29.9, "298 K": 38.9, "600 K": 55.7, "1000 K": 68.3}, "isochoric_heat_capacity_J_per_K_mol_atoms": {"50 K": 10.2, "100 K": 16.3, "200 K": 21.6, "298 K": 23.3, "600 K": 24.5, "1000 K": 24.8}, "isochoric_specific_heat_at_298_K_J_per_g_K": 0.241, "mean_on_site_force_constant_N_per_m": {"Au": 52, "Al": 130, "Te": 113}, "rms_displacement_along_one_axis_at_298_K_Å": {"Au": 0.187, "Al": 0.114, "Te": 0.115}, "rms_displacement_along_one_axis_at_0_K_Å": {"Au": 0.049, "Al": 0.055, "Te": 0.041}, "rms_displacement_by_axis_at_298_K_Å": {"Au": {"c": 0.2, "perpendicular to c": 0.18}, "Al": {"c": 0.117, "perpendicular to c": 0.113}, "Te": {"c": 0.111, "perpendicular to c": 0.117}}}, "ground_state": {"method": "r²SCAN+rVV10", "program": "dft", "energy_above_hull_meV_per_atom": 17, "magnetic_order": "none"}, "notes_on_the_results": {"notes": ["The zone's boundary is listed only where a wave doubles the cell. The softest mode there has 52% of its kinetic energy on Te and 44% on Au, and moves the atoms mostly perpendicular to c. Au moves furthest."]}, "run_times": {"this_property": ["r²SCAN+rVV10 single point (14 atoms, 64 k-points): 26 s on 4 vCPUs (AMD EPYC).", "r²SCAN+rVV10 single point, 57 runs: from 12 s (14 atoms, 64 k-points) to 37 s (28 atoms, 32 k-points) on 16 vCPUs (AMD EPYC), summing to 25 min.", "r²SCAN DFPT permittivity and Born charges with their ground state (14 atoms, 64 k-points, further k-points of its own for the field's response): 43 s on 16 vCPUs (AMD EPYC).", "phonopy, phonon spectrum and thermal properties from given force constants (14 atoms): 2 s on 4 vCPUs (AMD EPYC).", "phonopy, phonon density of states from given force constants (14 atoms): 1 s on 4 vCPUs (AMD EPYC).", "phonopy, phonon dispersion from given force constants (14 atoms): 1 s on 4 vCPUs (AMD EPYC).", "Together these used 6.9 vCPU-hours."]}}